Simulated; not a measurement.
{"series": "Selective deposition: HfCp(NMe₂)₃ [(cyclopentadienyl)tris(dimethylamido)hafnium] on a layer of SiMe₂(nBu)(NMe₂) [butyl(dimethylamino)dimethylsilane] on each surface", "what_changes": "the surface", "about": "These values are gathered from the members' own records, and the series may have further members that aren't given here. A pair of members is compared in the methods that have both. The methods disagree on it if two put it in opposite orders, each by more than any stated margin, and it's otherwise too close to tell if one is within that margin. Signs are counted likewise. A percentage is null where the mean size is within the margin. Agreement between methods doesn't show that they're right.", "quantities": [{"quantity": "the whole precursor's adsorption energy on the full layer, in eV", "methods_and_checks": ["Plane-wave PAW DFT on slabs in the DFT code. Learned potentials proposed the structures, r²SCAN+rVV10 converged them, and any other method is a single point on those. Energies have no zero-point terms. Each member has the fastest of its searched reactions, by transition-state theory at 250 °C and 10 Pa, so the sort can change along the series. A product can fall back until its by-product leaves, or until a further step uses it up, which is assumed to take a second. An H atom that splits off an arriving molecule on a metal is assumed not to return. The layer is one packing in a small periodic cell, on an ideal slab, and a missing molecule repeats in every cell. A real layer has a range of gaps, and boundaries and dirt, and can spread aside to make room. A co-reactant can also change it, as by hydrolysing a silane's remaining ligands. So these numbers don't say whether a real film grows. No barrier in a layer has been checked against a measurement. Forty cases on layers were searched again, from another seed and with twice the effort. In r²SCAN+rVV10, 76 bound states moved by 0.06 eV on average (5% of the binding), and three were lower by 0.2 to 0.9 eV. 126 reactions' tops moved by 0.15 eV (13% of their mean distance from the gas's level): 12 were lower by 0.2 to 1.3 eV, and 14 higher by 0.2 to 1.0. So the fastest rate at 250 °C moved over a hundredfold on 17 of 75 faces. Both searches share their potentials and their rules for sites, and can miss the same path. These are calculated steps on ideal slabs, and no forecast of whether or where a film grows, even where the methods agree. A rule that we built on such steps called 22 of 50 published cases of selective deposition rightly (44%), where always saying “no selectivity” gets 25."], "members": [{"member": "amorphous HfO₂ with 6.7 OH per nm²", "r²SCAN+rVV10": -0.75, "rev-vdW-DF2": -0.7, "optB88-vdW": -1.07, "HSE06-D3(BJ)": -0.82, "ωB97M-V": -0.88}, {"member": "amorphous SiO₂ with 4.1 OH per nm²", "r²SCAN+rVV10": -0.76, "rev-vdW-DF2": -0.71, "optB88-vdW": -1.1, "HSE06-D3(BJ)": -0.83, "ωB97M-V": -0.92}, {"member": "bare Cu(111)", "r²SCAN+rVV10": -0.94, "rev-vdW-DF2": -0.79, "optB88-vdW": -1.15}, {"member": "bare Ru(0001)", "r²SCAN+rVV10": -0.78, "rev-vdW-DF2": -0.68, "optB88-vdW": -1.03}, {"member": "bare W(110)", "r²SCAN+rVV10": -0.99, "rev-vdW-DF2": -0.83, "optB88-vdW": -1.23}], "agreement": {"margin": 0.1, "all methods": {"on_each_member's_sign": {"agree": 5, "disagree": 0}, "on_each_pair's_order": {"agree": 4, "disagree": 0, "too_close_to_tell": 6}}, "rev-vdW-DF2 against r²SCAN+rVV10": {"on_each_member's_sign": {"agree": 5, "disagree": 0}, "on_each_pair's_order": {"agree": 4, "disagree": 0, "too_close_to_tell": 6}, "mean_difference": 0.102, "mean_absolute_difference_as_percent_of_the_mean_size": 12.1, "mean_absolute_difference_in_changes_between_members_as_percent_of_their_mean_size": 48.5}, "optB88-vdW against r²SCAN+rVV10": {"on_each_member's_sign": {"agree": 5, "disagree": 0}, "on_each_pair's_order": {"agree": 4, "disagree": 0, "too_close_to_tell": 6}, "mean_difference": -0.272, "mean_absolute_difference_as_percent_of_the_mean_size": 32.2, "mean_absolute_difference_in_changes_between_members_as_percent_of_their_mean_size": 51.5}, "HSE06-D3(BJ) against r²SCAN+rVV10": {"on_each_member's_sign": {"agree": 2, "disagree": 0}, "on_each_pair's_order": {"agree": 0, "disagree": 0, "too_close_to_tell": 1}, "mean_difference": -0.07, "mean_absolute_difference_as_percent_of_the_mean_size": 9.3, "mean_absolute_difference_in_changes_between_members_as_percent_of_their_mean_size": null}, "ωB97M-V against r²SCAN+rVV10": {"on_each_member's_sign": {"agree": 2, "disagree": 0}, "on_each_pair's_order": {"agree": 0, "disagree": 0, "too_close_to_tell": 1}, "mean_difference": -0.145, "mean_absolute_difference_as_percent_of_the_mean_size": 19.2, "mean_absolute_difference_in_changes_between_members_as_percent_of_their_mean_size": null}}}, {"quantity": "the energy of the fastest reaction's top on the full layer, from the reactants, in eV", "methods_and_checks": ["Plane-wave PAW DFT on slabs in the DFT code. Learned potentials proposed the structures, r²SCAN+rVV10 converged them, and any other method is a single point on those. Energies have no zero-point terms. Each member has the fastest of its searched reactions, by transition-state theory at 250 °C and 10 Pa, so the sort can change along the series. A product can fall back until its by-product leaves, or until a further step uses it up, which is assumed to take a second. An H atom that splits off an arriving molecule on a metal is assumed not to return. The layer is one packing in a small periodic cell, on an ideal slab, and a missing molecule repeats in every cell. A real layer has a range of gaps, and boundaries and dirt, and can spread aside to make room. A co-reactant can also change it, as by hydrolysing a silane's remaining ligands. So these numbers don't say whether a real film grows. No barrier in a layer has been checked against a measurement. Forty cases on layers were searched again, from another seed and with twice the effort. In r²SCAN+rVV10, 76 bound states moved by 0.06 eV on average (5% of the binding), and three were lower by 0.2 to 0.9 eV. 126 reactions' tops moved by 0.15 eV (13% of their mean distance from the gas's level): 12 were lower by 0.2 to 1.3 eV, and 14 higher by 0.2 to 1.0. So the fastest rate at 250 °C moved over a hundredfold on 17 of 75 faces. Both searches share their potentials and their rules for sites, and can miss the same path. These are calculated steps on ideal slabs, and no forecast of whether or where a film grows, even where the methods agree. A rule that we built on such steps called 22 of 50 published cases of selective deposition rightly (44%), where always saying “no selectivity” gets 25."], "members": [{"member": "amorphous HfO₂ with 6.7 OH per nm²", "note": "O–[C₆H₁₅Si]* + HfCp(NMe₂)₃ → O–Hf(C₅H₅)(NMe₂)₂* + [C₆H₁₅Si]NMe₂, where the inhibitor's group is in square brackets. Its top is a constrained structure, and no saddle.", "rev-vdW-DF2": 3.79, "optB88-vdW": 3.42, "HSE06-D3(BJ)": 3.69, "ωB97M-V": 3.22}, {"member": "amorphous SiO₂ with 4.1 OH per nm²", "note": "O–H* + HfCp(NMe₂)₃ → O–Hf(C₅H₅)(NMe₂)₂* + HNMe₂.", "r²SCAN+rVV10": 0.21, "rev-vdW-DF2": 0.36, "optB88-vdW": -0.08, "HSE06-D3(BJ)": 0.21, "ωB97M-V": 0.05}, {"member": "bare Cu(111)", "note": "HfCp(NMe₂)₃ → C₁₁H₂₂HfN₃* + H*, by C–H scission. Its product has a HfC₁₁H₂₂N₃ with no bond to the face or the layer. Whether that would stay wasn't calculated.", "r²SCAN+rVV10": 0.32, "rev-vdW-DF2": 0.52, "optB88-vdW": 0.2}, {"member": "bare Ru(0001)", "note": "HfCp(NMe₂)₃ → C₁₁H₂₂HfN₃* + H*, by C–H scission. Its product has a HfC₁₁H₂₂N₃ with no bond to the face or the layer. Whether that would stay wasn't calculated. Somewhere on its path inhibitors have moved across the face, with no barrier calculated for that.", "r²SCAN+rVV10": 0.6, "rev-vdW-DF2": 0.8, "optB88-vdW": 0.35}, {"member": "bare W(110)", "note": "HfCp(NMe₂)₃ → C₁₁H₂₂HfN₃* + H*, by C–H scission. Its product has a HfC₁₁H₂₂N₃ with no bond to the face or the layer. Whether that would stay wasn't calculated.", "r²SCAN+rVV10": 0.65, "rev-vdW-DF2": 0.86, "optB88-vdW": 0.54}]}, {"quantity": "the whole precursor's adsorption energy on the layer with one molecule missing, in eV", "methods_and_checks": ["Plane-wave PAW DFT on slabs in the DFT code. Learned potentials proposed the structures, r²SCAN+rVV10 converged them, and any other method is a single point on those. Energies have no zero-point terms. Each member has the fastest of its searched reactions, by transition-state theory at 250 °C and 10 Pa, so the sort can change along the series. A product can fall back until its by-product leaves, or until a further step uses it up, which is assumed to take a second. An H atom that splits off an arriving molecule on a metal is assumed not to return. The layer is one packing in a small periodic cell, on an ideal slab, and a missing molecule repeats in every cell. A real layer has a range of gaps, and boundaries and dirt, and can spread aside to make room. A co-reactant can also change it, as by hydrolysing a silane's remaining ligands. So these numbers don't say whether a real film grows. No barrier in a layer has been checked against a measurement. Forty cases on layers were searched again, from another seed and with twice the effort. In r²SCAN+rVV10, 76 bound states moved by 0.06 eV on average (5% of the binding), and three were lower by 0.2 to 0.9 eV. 126 reactions' tops moved by 0.15 eV (13% of their mean distance from the gas's level): 12 were lower by 0.2 to 1.3 eV, and 14 higher by 0.2 to 1.0. So the fastest rate at 250 °C moved over a hundredfold on 17 of 75 faces. Both searches share their potentials and their rules for sites, and can miss the same path. These are calculated steps on ideal slabs, and no forecast of whether or where a film grows, even where the methods agree. A rule that we built on such steps called 22 of 50 published cases of selective deposition rightly (44%), where always saying “no selectivity” gets 25."], "members": [{"member": "amorphous HfO₂ with 6.7 OH per nm²", "r²SCAN+rVV10": -0.96, "rev-vdW-DF2": -0.85, "optB88-vdW": -1.24, "HSE06-D3(BJ)": -1.03, "ωB97M-V": -1.1}, {"member": "amorphous SiO₂ with 4.1 OH per nm²", "r²SCAN+rVV10": -1.05, "rev-vdW-DF2": -0.95, "optB88-vdW": -1.34, "HSE06-D3(BJ)": -1.1, "ωB97M-V": -1.08}, {"member": "bare Cu(111)", "r²SCAN+rVV10": -1.28, "rev-vdW-DF2": -1.07, "optB88-vdW": -1.41}, {"member": "bare Ru(0001)", "r²SCAN+rVV10": -1.96, "rev-vdW-DF2": -1.61, "optB88-vdW": -1.74}, {"member": "bare W(110)", "note": "It binds more strongly beyond a barrier to its entry.", "r²SCAN+rVV10": -0.98, "rev-vdW-DF2": -0.82, "optB88-vdW": -1.17}], "agreement": {"margin": 0.1, "all methods": {"on_each_member's_sign": {"agree": 5, "disagree": 0}, "on_each_pair's_order": {"agree": 6, "disagree": 0, "too_close_to_tell": 4}}, "rev-vdW-DF2 against r²SCAN+rVV10": {"on_each_member's_sign": {"agree": 5, "disagree": 0}, "on_each_pair's_order": {"agree": 7, "disagree": 0, "too_close_to_tell": 3}, "mean_difference": 0.186, "mean_absolute_difference_as_percent_of_the_mean_size": 14.9, "mean_absolute_difference_in_changes_between_members_as_percent_of_their_mean_size": 26.1}, "optB88-vdW against r²SCAN+rVV10": {"on_each_member's_sign": {"agree": 5, "disagree": 0}, "on_each_pair's_order": {"agree": 6, "disagree": 0, "too_close_to_tell": 4}, "mean_difference": -0.134, "mean_absolute_difference_as_percent_of_the_mean_size": 17.8, "mean_absolute_difference_in_changes_between_members_as_percent_of_their_mean_size": 50.9}, "HSE06-D3(BJ) against r²SCAN+rVV10": {"on_each_member's_sign": {"agree": 2, "disagree": 0}, "on_each_pair's_order": {"agree": 0, "disagree": 0, "too_close_to_tell": 1}, "mean_difference": -0.06, "mean_absolute_difference_as_percent_of_the_mean_size": 6.0, "mean_absolute_difference_in_changes_between_members_as_percent_of_their_mean_size": null}, "ωB97M-V against r²SCAN+rVV10": {"on_each_member's_sign": {"agree": 2, "disagree": 0}, "on_each_pair's_order": {"agree": 0, "disagree": 0, "too_close_to_tell": 1}, "mean_difference": -0.085, "mean_absolute_difference_as_percent_of_the_mean_size": 8.5, "mean_absolute_difference_in_changes_between_members_as_percent_of_their_mean_size": null}}}, {"quantity": "the energy of the fastest reaction's top on the layer with one molecule missing, from the reactants, in eV", "methods_and_checks": ["Plane-wave PAW DFT on slabs in the DFT code. Learned potentials proposed the structures, r²SCAN+rVV10 converged them, and any other method is a single point on those. Energies have no zero-point terms. Each member has the fastest of its searched reactions, by transition-state theory at 250 °C and 10 Pa, so the sort can change along the series. A product can fall back until its by-product leaves, or until a further step uses it up, which is assumed to take a second. An H atom that splits off an arriving molecule on a metal is assumed not to return. The layer is one packing in a small periodic cell, on an ideal slab, and a missing molecule repeats in every cell. A real layer has a range of gaps, and boundaries and dirt, and can spread aside to make room. A co-reactant can also change it, as by hydrolysing a silane's remaining ligands. So these numbers don't say whether a real film grows. No barrier in a layer has been checked against a measurement. Forty cases on layers were searched again, from another seed and with twice the effort. In r²SCAN+rVV10, 76 bound states moved by 0.06 eV on average (5% of the binding), and three were lower by 0.2 to 0.9 eV. 126 reactions' tops moved by 0.15 eV (13% of their mean distance from the gas's level): 12 were lower by 0.2 to 1.3 eV, and 14 higher by 0.2 to 1.0. So the fastest rate at 250 °C moved over a hundredfold on 17 of 75 faces. Both searches share their potentials and their rules for sites, and can miss the same path. These are calculated steps on ideal slabs, and no forecast of whether or where a film grows, even where the methods agree. A rule that we built on such steps called 22 of 50 published cases of selective deposition rightly (44%), where always saying “no selectivity” gets 25."], "members": [{"member": "amorphous HfO₂ with 6.7 OH per nm²", "note": "O–H* + HfCp(NMe₂)₃ → O–Hf(C₅H₅)(NMe₂)₂* + HNMe₂. Somewhere on its path other bonds changed too, or an inhibitor was pushed up.", "r²SCAN+rVV10": -0.02, "rev-vdW-DF2": 0.24, "optB88-vdW": -0.17, "HSE06-D3(BJ)": 0.0, "ωB97M-V": -0.24}, {"member": "amorphous SiO₂ with 4.1 OH per nm²", "note": "O–H* + HfCp(NMe₂)₃ → O–Hf(C₅H₅)(NMe₂)₂* + HNMe₂.", "r²SCAN+rVV10": -0.9, "rev-vdW-DF2": -0.82, "optB88-vdW": -1.2, "HSE06-D3(BJ)": -0.95, "ωB97M-V": -0.92}, {"member": "bare Cu(111)", "note": "HfCp(NMe₂)₃ → C₁₁H₂₂HfN₃* + H*, by C–H scission.", "r²SCAN+rVV10": -0.63, "rev-vdW-DF2": -0.34, "optB88-vdW": -0.64}, {"member": "bare Ru(0001)", "note": "HfCp(NMe₂)₃ → C₁₁H₂₂HfN₃* + H*, by C–H scission. Somewhere on its path inhibitors have moved across the face, with no barrier calculated for that.", "r²SCAN+rVV10": -1.45, "rev-vdW-DF2": -1.03, "optB88-vdW": -1.28}, {"member": "bare W(110)", "note": "HfCp(NMe₂)₃ → C₁₁H₂₂HfN₃* + H*, by C–H scission. Its top is a constrained structure, and no saddle.", "r²SCAN+rVV10": -0.65, "rev-vdW-DF2": -0.55, "optB88-vdW": -0.95}], "agreement": {"margin": 0.1, "all methods": {"on_each_member's_sign": {"agree": 4, "disagree": 1}, "on_each_pair's_order": {"agree": 8, "disagree": 0, "too_close_to_tell": 2}}, "rev-vdW-DF2 against r²SCAN+rVV10": {"on_each_member's_sign": {"agree": 4, "disagree": 0, "too_close_to_tell": 1}, "on_each_pair's_order": {"agree": 9, "disagree": 0, "too_close_to_tell": 1}, "mean_difference": 0.23, "mean_absolute_difference_as_percent_of_the_mean_size": 31.5, "mean_absolute_difference_in_changes_between_members_as_percent_of_their_mean_size": 27.8}, "optB88-vdW against r²SCAN+rVV10": {"on_each_member's_sign": {"agree": 4, "disagree": 0, "too_close_to_tell": 1}, "on_each_pair's_order": {"agree": 8, "disagree": 0, "too_close_to_tell": 2}, "mean_difference": -0.118, "mean_absolute_difference_as_percent_of_the_mean_size": 25.5, "mean_absolute_difference_in_changes_between_members_as_percent_of_their_mean_size": 39.3}, "HSE06-D3(BJ) against r²SCAN+rVV10": {"on_each_member's_sign": {"agree": 1, "disagree": 0, "too_close_to_tell": 1}, "on_each_pair's_order": {"agree": 1, "disagree": 0}, "mean_difference": -0.015, "mean_absolute_difference_as_percent_of_the_mean_size": 7.6, "mean_absolute_difference_in_changes_between_members_as_percent_of_their_mean_size": 8.0}, "ωB97M-V against r²SCAN+rVV10": {"on_each_member's_sign": {"agree": 1, "disagree": 0, "too_close_to_tell": 1}, "on_each_pair's_order": {"agree": 1, "disagree": 0}, "mean_difference": -0.12, "mean_absolute_difference_as_percent_of_the_mean_size": 26.1, "mean_absolute_difference_in_changes_between_members_as_percent_of_their_mean_size": 22.7}}}]}